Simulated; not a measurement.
{"formula": "CdInSbSe", "space_group": "R3m", "property": "a calculation that gave no result", "of": {"calculation": "piezoelectricity"}, "method": {"name": "piezoelectricity, for the crystal as relaxed in r²SCAN+rVV10", "program": "dft"}, "notes": ["The remaining notes are on the crystal's structure and ground state.", "With spin–orbit coupling a gap in r²SCAN+rVV10 is usually too narrow, so it needn't be nearer the real one than the gap without."], "caution": "The crystal's structure or ground state is in some doubt; see the notes after the results.", "structure": {"cell": {"a": 4.493, "c": 21.742}, "sites": [["Cd", "3a", 0, 0, 0], ["In", "3a", 0, 0, 0.506], ["Sb", "3a", 0, 0, 0.1282], ["Se", "3a", 0, 0, 0.6278]], "relaxed_in": "r²SCAN+rVV10", "starting_structure": "a guess, made by putting other elements into a structure that a learned potential had relaxed, and scaling its cell"}, "ground_state": {"method": "r²SCAN+rVV10", "program": "dft", "energy_above_hull_meV_per_atom": 35, "magnetic_order": "none"}, "notes_on_the_results": {"notes": ["The electrons did not reach self-consistency.", "The remaining notes are on the crystal's structure and ground state.", "In r²SCAN+rVV10, a gap as narrow as this crystal's is often half the real one, or less."]}, "run_times": {"this_calculation": ["r²SCAN+rVV10 finite-difference Γ-point phonons with their ground state (4 atoms, 338 k-points): 26 s on 16 vCPUs (AMD EPYC).", "r²SCAN DFPT permittivity and Born charges with their ground state (4 atoms, 338 k-points, 8,000-point k-mesh for the density and further k-points of its own for the field's response): 90 s on 16 vCPUs (AMD EPYC).", "r²SCAN+rVV10 single point with Berry-phase polarisation (4 atoms, 10×10×10 k-mesh): 54 s on 4 vCPUs (AMD EPYC).", "r²SCAN+rVV10 single point with Berry-phase polarisation, 2 runs (4 atoms, 10×10×10 k-mesh): 32 to 41 s each on 16 vCPUs (AMD EPYC).", "r²SCAN+rVV10 single point with Berry-phase polarisation, with its SCF unconverged, 2 runs (4 atoms, 10×10×10 k-mesh): 2.9 to 5.6 min each on 16 vCPUs (AMD EPYC).", "Together these used 3.2 vCPU-hours."]}}